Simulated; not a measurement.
{"film": "amorphous In–Al oxide (In:Al = 2:1)", "defect": "an oxygen vacancy", "series": "Oxygen vacancies in amorphous In–Al oxide (In:Al = 2:1), from site to site", "method": "Plane-wave PAW DFT in our DFT code, at the one k-point (¼, ¼, ¼) and at the film's own fixed lattice. r²SCAN found the structures, with the middle of a smooth cutoff at 330 eV in the searches and then at 540 eV. HSE06, DD-PBE0 and HISS are single points at those structures, at 510 eV. DD-PBE0 has 1/ε∞ = 0.284 of exact exchange, by the film's calculated ε∞, and HISS is a double range-separated hybrid. An even number of electrons was relaxed without spin, and then tested for a lower magnetic state in r²SCAN, but in the hybrids only at saddles with a narrow gap. \"HSE06, relaxed\" is no single point, but has each structure converged again in HSE06. At each charge DFT relaxed starting structures about the site, and for a full shell that stayed there a learned potential proposed more. The lowest form at the site was taken, which needn't be the lowest in the cell. Where hops were searched, it then settled, step by step, into any lower minimum that it reaches with its electrons kept, either over less than 0.2 eV or, if that minimum is no hop away, by a way no higher than its lowest hop. Values are for the settled form unless they say otherwise. A vacancy lies at that O site of the perfect film which is left over when all O are matched to those by the least movement, so it can move while trapped electrons stay on some of the same metals. An ionised one often settles at another site, and its main level then includes that move. Annealing, which wasn't done, would let an ionised one find lower sites and the glass close up further about it, and so raise its levels. Where no other start held two electrons, some moved metals or an O by 1 to 3 Å to make room for them, and how fast such a form arises is unknown. A hop moves an O or H by over 1.5 Å to another site, or changes what an H is bonded to. It keeps any trapped electrons at every minimum and saddle on its way, and in r²SCAN has a barrier back of at least 0.15 eV. Its barrier is r²SCAN's highest saddle over the start, with no zero-point energy or correction for images. Where it has several, those within 0.1 eV of that one were tested too, and some lower ones, as where its prefactor is large. Its rate adds the waiting time over any of them that lengthens the wait by a quarter or more in some method. An untested one may still be the slowest. A rate is along that one way, and counts no time in any minimum but the start. A hop's end may fall further. A single hop may be undone, so these aren't the activation energies of diffusion. Climbing-image nudged elastic bands (NEBs) ran towards the likeliest neighbouring minima. A saddle was sought at each hump, and any that converged was relaxed down both sides, until saddles, or NEBs with no hump, joined the two ends, or a few rounds had run. The lowest hops found are given, with each sort of end in turn. Rates are from harmonic transition-state theory with quantum modes and no thermal expansion, times Skodje and Truhlar's tunnelling factor for a parabolic barrier. A prefactor is one saddle's rate divided by exp(−barrier/kT), so it includes the zero-point energy, which the barrier leaves out. Every method's rate has r²SCAN's prefactor, in which any other mode within 15 cm⁻¹ of zero counts as 15. The modes are the whole cell's, at the lower cutoff. Structures and charges are r²SCAN's. A metal counts as bonded to O and to H within 2.65 and 2.45 Å for In and 2.35 and 2.2 Å for Al. A bond to O is broken or made if it passes that by 0.15 Å on both sides. Coordinates are in Å from the O, the vacant site, the H or the middle of two H.", "film's_making": "The film is modelled by 6 cubic and periodic cells of 150 atoms, with no surface and no hydrogen of their own. They're fully oxidised (In at +3, Al at +3), so no cation dopes them, and they have no carriers. A learned potential cooled each from a melt, at 30 K/ps from 1,900 to 700 K, at no pressure. Its cations began mixed at random, and cells so small can't show whether they would separate. r²SCAN relaxed the cells to zero pressure, though a cube keeps a shear stress, mostly of 1 to 2 GPa, and aged them: it put a vacancy (neutral, and +2) or a proton at each O, or a hydride beside each metal atom, relaxed, undid that and relaxed again, and kept forms that were over 0.04 eV lower with no O–O or metal–metal bond. A wider search can still find lower ones. A sputtered or ALD film isn't made so, and its structure may differ.", "known_errors": "A random sample of defects was repeated, across some tens of amorphous oxides of In or Sn with various other cations. At the same structures, 55 r²SCAN barriers differed in VASP by 0.04 eV (root mean square; 5% of their mean). Against the RPA at the same structures, 227 barriers differed by 14% of their mean in r²SCAN, 8% in HSE06, 7% in DD-PBE0 and 18% in HISS (root mean squares). On average r²SCAN's were 7% lower, and HISS's 7% higher. The following tests are of the same methods in amorphous In–Ga–Zn oxides, and not in this film. At 34 sites r²SCAN's search was repeated with twice the effort and another seed. Of their 50 lowest barriers, 37 stayed within 0.05 eV. The rest moved by a median of 24%, and three several-fold, mostly as the defect began in another form. At the full cutoff and with opposite finite differences, 12 hops' r²SCAN prefactors moved by 0.08 of a decade (root mean square; 20%), but the harmonic approximation itself wasn't tested. Converged again in cells eight times as large, in r²SCAN at the lower cutoff, 61 barriers moved by 0.10 eV (root mean square; 12% of their mean), and most where the defect rearranges the film widely. Nine more had saddles whose filled level lay over r²SCAN's conduction edge or within 0.3 eV of it, and at least four of those ionised. Even with their electrons kept at the defect, the nine fell by 25% on average (17% in HSE06 at those structures), and two by over 75%. ", "lab_check": "Nothing that this method gives for defects in this film has been checked against measurements. Against six measured amorphous oxides with Sn or Mg, HSE06's gaps were on average 31% too narrow, and HISS's and DD-PBE0's 12 and 15% off (root mean squares). What follows is of the same method in oxides of In, Ga and Zn alone. We found no measured barrier or rate that is known to be this defect's, so these values are unchecked. Models of films' anneals and transistors' drift that were built on like calculations have missed their tests against measurements.", "cell": {"atoms": "In40 Al20 O90", "side_Å": 12.32, "film's_density_g/cm³": 5.73}, "site": "cell 4, site 117 (In3Al), an O that was chosen at random, apart from its cell's others", "charges": [{"charge": "+2", "start": {"vacant_O_site_in_the_perfect_film": {"its_metals_(and_how_many_O_each_has)": "Al at 1.90 Å (5 O), In at 2.17 Å (6 O), In at 2.18 Å (6 O), In at 2.21 Å (5 O)", "Bader_charge_e": -1.4, "electron's_potential_energy_over_the_mean_at_O_eV": 0.18}}, "search": "12 relaxations at neighbouring places, 29 NEBs and 25 saddles", "hops": [{"hop": "the vacancy moves", "saddles_on_the_way": 2, "film's_change": {"furthest_move": "O by 2.28 Å", "move_over_0.5_Å": "11 O, 5 In and 1 Al", "bonds_broken": "9 In–O and 2 Al–O", "bonds_made": "11 In–O and 3 Al–O"}, "saddle": {"its_unstable_mode_moves_most": "O", "moving_O's_metals": "In at 2.11 Å (5 O), In at 2.26 Å (5 O), In at 2.27 Å (6 O)", "atoms_within_3.5_Å_of_the_moving_O_xyz": "O 0.00 0.00 0.00; In -0.87 -1.23 -1.48; In 0.40 2.06 0.82; In 0.26 -1.05 1.99; Al -2.51 0.71 0.24; O -2.57 -1.06 -0.16; O -1.63 2.09 1.03; O 1.35 0.93 2.34; O 2.13 -1.73 1.18; In 2.30 -1.92 -0.90; O -2.45 1.46 -1.37; O -1.64 -0.31 2.72; O 0.50 -2.99 -1.13; O 3.27 -0.04 -0.92; O -1.08 -2.77 1.76", "imaginary_wavenumber_cm⁻¹": 91}, "end": {"metals_about_the_emptied_site": "In3Al"}, "end_over_the_start_eV": {"r²SCAN": 0.35, "HSE06": 0.51, "DD-PBE0": 0.58, "HISS": 0.78, "HSE06, relaxed": 0.52}, "barrier_eV": {"r²SCAN": 0.57, "HSE06": 0.8, "DD-PBE0": 0.89, "HISS": 1.17, "HSE06, relaxed": 0.79}, "barrier's_range_across_methods": {"eV": 0.59, "percent_of_their_mean": 70}, "zero-point_change_eV": -0.16, "rates": {"100 °C": {"prefactor_THz": 16000.0, "log10_of_the_rate_per_second": {"r²SCAN": 8.5, "HSE06": 5.4, "DD-PBE0": 4.2, "HISS": 0.4, "HSE06, relaxed": 5.6}, "range_in_decades": 8.0}, "250 °C": {"prefactor_THz": 7400.0, "log10_of_the_rate_per_second": {"r²SCAN": 10.4, "HSE06": 8.1, "DD-PBE0": 7.3, "HISS": 4.6, "HSE06, relaxed": 8.3}, "range_in_decades": 5.7}, "400 °C": {"prefactor_THz": 5300.0, "log10_of_the_rate_per_second": {"r²SCAN": 11.4, "HSE06": 9.7, "DD-PBE0": 9.1, "HISS": 7.0, "HSE06, relaxed": 9.8}, "range_in_decades": 4.4}}, "notes": ["Its prefactor is unusually large, as the modes are much softer at the saddle. The harmonic rate may be too high, or another of its saddles may limit it."]}, {"hop": "the vacancy moves", "saddles_on_the_way": 3, "film's_change": {"furthest_move": "O by 2.57 Å", "move_over_0.5_Å": "9 O and 2 In", "bonds_broken": "4 In–O and 4 Al–O", "bonds_made": "8 In–O and 2 Al–O"}, "saddle": {"its_unstable_mode_moves_most": "O", "moving_O's_metals": "Al at 1.75 Å (5 O), In at 1.99 Å (5 O)", "atoms_within_3.5_Å_of_the_moving_O_xyz": "O 0.00 0.00 0.00; Al 0.92 1.47 0.26; In -1.01 -1.41 0.97; O 1.34 1.69 -1.53; Al 1.29 -2.19 -0.83; O -0.45 2.26 1.56; O 2.14 -1.74 0.66; O 2.36 1.05 1.21; O 0.74 -1.45 -2.35; O -0.39 -2.81 -0.57; O -1.61 -0.15 2.58; O -2.40 0.95 -1.84; Al -1.95 1.49 2.01", "imaginary_wavenumber_cm⁻¹": 82}, "end": {"metals_about_the_emptied_site": "InAl2"}, "end_over_the_start_eV": {"r²SCAN": -0.71, "HSE06": -0.48, "DD-PBE0": -0.45, "HISS": -0.34, "HSE06, relaxed": -0.46}, "barrier_eV": {"r²SCAN": 0.6, "HSE06": 0.78, "DD-PBE0": 0.82, "HISS": 0.97, "HSE06, relaxed": 0.8}, "barrier's_range_across_methods": {"eV": 0.37, "percent_of_their_mean": 47}, "zero-point_change_eV": -0.08, "rates": {"100 °C": {"prefactor_THz": 350.0, "log10_of_the_rate_per_second": {"r²SCAN": 6.4, "HSE06": 4.0, "DD-PBE0": 3.4, "HISS": 1.4, "HSE06, relaxed": 3.7}, "range_in_decades": 5.0}, "250 °C": {"prefactor_THz": 270.0, "log10_of_the_rate_per_second": {"r²SCAN": 8.6, "HSE06": 6.9, "DD-PBE0": 6.5, "HISS": 5.1, "HSE06, relaxed": 6.7}, "range_in_decades": 3.6}, "400 °C": {"prefactor_THz": 240.0, "log10_of_the_rate_per_second": {"r²SCAN": 9.9, "HSE06": 8.5, "DD-PBE0": 8.2, "HISS": 7.1, "HSE06, relaxed": 8.4}, "range_in_decades": 2.8}}}, {"hop": "the vacancy moves", "saddles_on_the_way": 2, "film's_change": {"furthest_move": "O by 2.21 Å", "move_over_0.5_Å": "7 O and 4 In", "bonds_broken": "7 In–O and 1 Al–O", "bonds_made": "6 In–O and 2 Al–O"}, "saddle": {"its_unstable_mode_moves_most": "O", "moving_O's_metals": "In at 2.05 Å (5 O), In at 2.12 Å (6 O), In at 2.54 Å (6 O)", "atoms_within_3.5_Å_of_the_moving_O_xyz": "O 0.00 0.00 0.00; In 0.04 1.63 1.25; In -0.51 -1.39 -1.51; In -2.36 -0.52 0.76; O -1.30 -2.32 0.36; O -2.41 -0.13 -1.53; In 1.62 1.24 -2.06; O -2.02 1.37 1.65; Al -0.04 -2.68 1.61; O -0.28 2.10 -2.37; O 2.05 2.40 -0.42; O 1.56 -2.59 1.03; O 1.46 -1.78 -2.22; O 1.94 1.62 2.05; O -0.29 3.41 0.20; Al 3.16 1.34 0.51", "imaginary_wavenumber_cm⁻¹": 160}, "end": {"metals_about_the_emptied_site": "In3"}, "end_over_the_start_eV": {"r²SCAN": 0.29, "HSE06": 0.25, "DD-PBE0": 0.25, "HISS": 0.28, "HSE06, relaxed": 0.26}, "barrier_eV": {"r²SCAN": 1.11, "HSE06": 1.21, "DD-PBE0": 1.23, "HISS": 1.34, "HSE06, relaxed": 1.23}, "barrier's_range_across_methods": {"eV": 0.23, "percent_of_their_mean": 18}, "zero-point_change_eV": -0.05, "rates": {"100 °C": {"prefactor_THz": 120.0, "log10_of_the_rate_per_second": {"r²SCAN": -1.0, "HSE06": -2.3, "DD-PBE0": -2.6, "HISS": -4.0, "HSE06, relaxed": -2.5}, "range_in_decades": 3.1}, "250 °C": {"prefactor_THz": 100.0, "log10_of_the_rate_per_second": {"r²SCAN": 3.3, "HSE06": 2.3, "DD-PBE0": 2.1, "HISS": 1.1, "HSE06, relaxed": 2.2}, "range_in_decades": 2.2}, "400 °C": {"prefactor_THz": 95.0, "log10_of_the_rate_per_second": {"r²SCAN": 5.6, "HSE06": 4.9, "DD-PBE0": 4.7, "HISS": 3.9, "HSE06, relaxed": 4.8}, "range_in_decades": 1.7}}}]}], "note_on_the_runs": "A run of rough relaxations has up to four, with the time of all and the steps of the longest.", "run_times": ["rough r²SCAN relaxations of a search, in our DFT code, 3 runs (149 atoms): 338 to 654 s each on 4 vCPUs (AMD EPYC 9755).", "rough r²SCAN bands, with their saddles and descents, in our DFT code, 29 runs (149 atoms): 146 to 2,371 s each on 4 vCPUs (AMD EPYC, AMD EPYC 9755, Intel Xeon).", "r²SCAN saddle search and single point, in our DFT code, 3 runs (149 atoms): 173 to 229 s each on 8 vCPUs (AMD EPYC, Intel Xeon).", "single points in HSE06, DD-PBE0, HISS, with the search for lower states, in our DFT code, 3 runs (149 atoms): 33 to 40 s each on one H100.", "HSE06 saddle search and single point, in our DFT code, 2 runs (149 atoms): 30 s each on one H100.", "r²SCAN relaxation and single point, in our DFT code, 3 runs (149 atoms): 139 to 198 s each on 8 vCPUs (AMD EPYC, Intel Xeon).", "single points in HSE06, DD-PBE0, HISS, with the search for lower states, in our DFT code, 3 runs (149 atoms): 466 to 859 s each on 16 vCPUs (AMD EPYC, AMD EPYC 9755).", "HSE06 relaxation and single point, in our DFT code, 2 runs (149 atoms): 21 to 23 s each on one H100.", "the whole cell's rough r²SCAN force constants, by finite differences, in our DFT code, 4 runs (149 atoms): 1,881 to 2,367 s each on 16 vCPUs (AMD EPYC).", "HSE06 saddle search and single point, in our DFT code (149 atoms): 527 s on 16 vCPUs (AMD EPYC).", "HSE06 relaxation and single point, in our DFT code (149 atoms): 524 s on 16 vCPUs (AMD EPYC 9755).", "the whole cell's rough r²SCAN force constants, by finite differences, in our DFT code (149 atoms): 155 s on one H100.", "single points in r²SCAN, HSE06, DD-PBE0, HISS, with the search for lower states, in our DFT code, 2 runs (149 atoms): 45 to 53 s each on one H100."]}